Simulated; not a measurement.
{"series": "Wet etching by HF₂⁻, with 3 further water molecules: Si–OSiH₃, with OH or CH₃ on the centre", "what_changes": "the number of CH₃ groups on the centre", "about": "These values are gathered from the members' own records, and the series may have further members that aren't given here. A pair of members is compared in the methods that have both. The methods disagree on it if two put it in opposite orders, each by more than any stated margin, and it's otherwise too close to tell if one is within that margin. Signs are counted likewise. A percentage is null where the mean size is within the margin. Agreement between methods doesn't show that they're right.", "quantities": [{"quantity": "the free-energy barrier at 25 °C, in kJ/mol, as the largest rise from the separate reactants, their complex or an intermediate", "methods_and_checks": ["Each cluster is a free molecule, whose name gives the bond that breaks after a dash, or as atoms 1 and 2 of its SMILES, and one step's rate isn't a film's etch rate. The functionals' values are def2-TZVPD single points by PySCF 2.15.1, in SMD water unless another continuum is named, on B3LYP-D4's structures, which a learned potential proposed, and with B3LYP-D4's vibrations. Any CCSD(T) is Psi4 1.11's DLPNO, with MP2's correction to the basis limit and ωB97M-V's solvation. The separate reactants are the cluster alone, and the etchant with its waters, each at 1 mol/L but for water, which is pure. Every method's barrier is along the path whose top is the lowest found by ωB97M-V, though it may start from a minimum beside that path, and every method's highest free energy is on that same path, which needn't be the lowest by the other methods. These calculations missed their check against measurements. ωB97M-V's barriers are 13 kJ/mol (17%) off on average for molecules in water, and order 49 of 53 clearly different pairs rightly, but its differences are about as far off as the measured ones are large. Against films' etch rates it's 27 kJ/mol (30%) off for Si, Ge and their compounds, and 44 (54%) too low for metals' oxides. It orders only 24 of 35 clear pairs of films rightly, and wrongly makes nitride faster than silica in dilute HF, and Ge slower than Si in H₂O₂."], "members": [{"member": "Si(OH)₃–OSiH₃", "note": "Associative.", "ωB97M-V": 54.3, "PBE0-D3(BJ)": 54.3, "r²SCAN-D4": 41.3, "LC-ωPBE-D3(BJ)": 61.2, "CCSD(T)": 66.5, "ωB97M-V in C-PCM": 50.2}, {"member": "Si(CH₃)(OH)₂–OSiH₃", "note": "Associative.", "ωB97M-V": 67.6, "PBE0-D3(BJ)": 68.6, "r²SCAN-D4": 55.1, "LC-ωPBE-D3(BJ)": 74.9, "CCSD(T)": 79.6, "ωB97M-V in C-PCM": 64.0}, {"member": "Si(CH₃)₂(OH)–OSiH₃", "note": "Associative.", "ωB97M-V": 79.8, "PBE0-D3(BJ)": 81.3, "r²SCAN-D4": 73.8, "LC-ωPBE-D3(BJ)": 86.5, "ωB97M-V in C-PCM": 73.0}, {"member": "Si(CH₃)₃–OSiH₃", "note": "Associative.", "ωB97M-V": 91.5, "PBE0-D3(BJ)": 100.3, "r²SCAN-D4": 91.6, "LC-ωPBE-D3(BJ)": 101.0, "CCSD(T)": 100.2, "ωB97M-V in C-PCM": 97.1}], "agreement": {"margin": 4.0, "all methods": {"on_each_member's_sign": {"agree": 4, "disagree": 0}, "on_each_pair's_order": {"agree": 6, "disagree": 0}}, "PBE0-D3(BJ) against ωB97M-V": {"on_each_member's_sign": {"agree": 4, "disagree": 0}, "on_each_pair's_order": {"agree": 6, "disagree": 0}, "mean_difference": 2.82, "mean_absolute_difference_as_percent_of_the_mean_size": 3.9, "mean_absolute_difference_in_changes_between_members_as_percent_of_their_mean_size": 21.7}, "r²SCAN-D4 against ωB97M-V": {"on_each_member's_sign": {"agree": 4, "disagree": 0}, "on_each_pair's_order": {"agree": 6, "disagree": 0}, "mean_difference": -7.85, "mean_absolute_difference_as_percent_of_the_mean_size": 10.8, "mean_absolute_difference_in_changes_between_members_as_percent_of_their_mean_size": 37.0}, "LC-ωPBE-D3(BJ) against ωB97M-V": {"on_each_member's_sign": {"agree": 4, "disagree": 0}, "on_each_pair's_order": {"agree": 6, "disagree": 0}, "mean_difference": 7.6, "mean_absolute_difference_as_percent_of_the_mean_size": 10.4, "mean_absolute_difference_in_changes_between_members_as_percent_of_their_mean_size": 7.1}, "ωB97M-V in C-PCM against ωB97M-V": {"on_each_member's_sign": {"agree": 4, "disagree": 0}, "on_each_pair's_order": {"agree": 6, "disagree": 0}, "mean_difference": -2.22, "mean_absolute_difference_as_percent_of_the_mean_size": 6.9, "mean_absolute_difference_in_changes_between_members_as_percent_of_their_mean_size": 30.5}, "CCSD(T) against ωB97M-V": {"on_each_member's_sign": {"agree": 3, "disagree": 0}, "on_each_pair's_order": {"agree": 3, "disagree": 0}, "mean_difference": 11.0, "mean_absolute_difference_as_percent_of_the_mean_size": 15.4, "mean_absolute_difference_in_changes_between_members_as_percent_of_their_mean_size": 9.4}}}, {"quantity": "the path's highest free energy above the separate reactants at 25 °C, in kJ/mol", "methods_and_checks": ["Each cluster is a free molecule, whose name gives the bond that breaks after a dash, or as atoms 1 and 2 of its SMILES, and one step's rate isn't a film's etch rate. The functionals' values are def2-TZVPD single points by PySCF 2.15.1, in SMD water unless another continuum is named, on B3LYP-D4's structures, which a learned potential proposed, and with B3LYP-D4's vibrations. Any CCSD(T) is Psi4 1.11's DLPNO, with MP2's correction to the basis limit and ωB97M-V's solvation. The separate reactants are the cluster alone, and the etchant with its waters, each at 1 mol/L but for water, which is pure. Every method's barrier is along the path whose top is the lowest found by ωB97M-V, though it may start from a minimum beside that path, and every method's highest free energy is on that same path, which needn't be the lowest by the other methods. These calculations missed their check against measurements. ωB97M-V's barriers are 13 kJ/mol (17%) off on average for molecules in water, and order 49 of 53 clearly different pairs rightly, but its differences are about as far off as the measured ones are large. Against films' etch rates it's 27 kJ/mol (30%) off for Si, Ge and their compounds, and 44 (54%) too low for metals' oxides. It orders only 24 of 35 clear pairs of films rightly, and wrongly makes nitride faster than silica in dilute HF, and Ge slower than Si in H₂O₂."], "members": [{"member": "Si(OH)₃–OSiH₃", "ωB97M-V": 54.3, "PBE0-D3(BJ)": 54.3, "r²SCAN-D4": 41.3, "LC-ωPBE-D3(BJ)": 61.2, "CCSD(T)": 66.5, "ωB97M-V in C-PCM": 50.2}, {"member": "Si(CH₃)(OH)₂–OSiH₃", "ωB97M-V": 67.6, "PBE0-D3(BJ)": 68.6, "r²SCAN-D4": 55.1, "LC-ωPBE-D3(BJ)": 74.9, "CCSD(T)": 79.6, "ωB97M-V in C-PCM": 64.0}, {"member": "Si(CH₃)₂(OH)–OSiH₃", "ωB97M-V": 79.8, "PBE0-D3(BJ)": 81.3, "r²SCAN-D4": 73.8, "LC-ωPBE-D3(BJ)": 86.5, "ωB97M-V in C-PCM": 73.0}, {"member": "Si(CH₃)₃–OSiH₃", "ωB97M-V": 91.5, "PBE0-D3(BJ)": 100.3, "r²SCAN-D4": 91.6, "LC-ωPBE-D3(BJ)": 101.0, "CCSD(T)": 100.2, "ωB97M-V in C-PCM": 97.1}], "agreement": {"margin": 4.0, "all methods": {"on_each_member's_sign": {"agree": 4, "disagree": 0}, "on_each_pair's_order": {"agree": 6, "disagree": 0}}, "PBE0-D3(BJ) against ωB97M-V": {"on_each_member's_sign": {"agree": 4, "disagree": 0}, "on_each_pair's_order": {"agree": 6, "disagree": 0}, "mean_difference": 2.82, "mean_absolute_difference_as_percent_of_the_mean_size": 3.9, "mean_absolute_difference_in_changes_between_members_as_percent_of_their_mean_size": 21.7}, "r²SCAN-D4 against ωB97M-V": {"on_each_member's_sign": {"agree": 4, "disagree": 0}, "on_each_pair's_order": {"agree": 6, "disagree": 0}, "mean_difference": -7.85, "mean_absolute_difference_as_percent_of_the_mean_size": 10.8, "mean_absolute_difference_in_changes_between_members_as_percent_of_their_mean_size": 37.0}, "LC-ωPBE-D3(BJ) against ωB97M-V": {"on_each_member's_sign": {"agree": 4, "disagree": 0}, "on_each_pair's_order": {"agree": 6, "disagree": 0}, "mean_difference": 7.6, "mean_absolute_difference_as_percent_of_the_mean_size": 10.4, "mean_absolute_difference_in_changes_between_members_as_percent_of_their_mean_size": 7.1}, "ωB97M-V in C-PCM against ωB97M-V": {"on_each_member's_sign": {"agree": 4, "disagree": 0}, "on_each_pair's_order": {"agree": 6, "disagree": 0}, "mean_difference": -2.22, "mean_absolute_difference_as_percent_of_the_mean_size": 6.9, "mean_absolute_difference_in_changes_between_members_as_percent_of_their_mean_size": 30.5}, "CCSD(T) against ωB97M-V": {"on_each_member's_sign": {"agree": 3, "disagree": 0}, "on_each_pair's_order": {"agree": 3, "disagree": 0}, "mean_difference": 11.0, "mean_absolute_difference_as_percent_of_the_mean_size": 15.4, "mean_absolute_difference_in_changes_between_members_as_percent_of_their_mean_size": 9.4}}}]}